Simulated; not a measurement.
{"material": "P2₁3 CoSi(110) on Pm-3m CsAu(110)", "family": "metals on semiconductors and insulators", "design": {"substrate": "CsAu", "film": "CoSi", "fit": 1}, "method": "One abrupt interface between two stoichiometric slabs in vacuum, at 0 K, with the film strained to the substrate. Indices are on the axes of each space group's standard setting. Each crystal was relaxed beforehand in r²SCAN+rVV10 in VASP. The learned potential PET-MAD ranked its faces and endings, and with D3 chose the arrangement, and but for magnetic metals and some other magnets set the film's thinning and inner displacements and each slab's far face, which DFT holds as they are. r²SCAN+rVV10 in our DFT code (PAW, 480 eV, dipole correction) relaxed up to 6 Å on each side of the interface, and the same atoms of each slab alone, for up to three pairs of endings. The values are those of the pair with the highest work of separation less the cost of its two cuts, which is the potential's less what the bare slabs gain in DFT. Band edges are those of the unstrained bulk crystals in HSE06, plus any spin–orbit shift from r²SCAN in VASP, lined up by the atoms' potentials in each slab's middle, and followed to the interface along any field there.", "check_against_measurements": {"summary": "The barriers were compared with published measurements on 249 pairs, whatever face was measured and with a pair's two barriers related by its measured gap, and were 0.45 eV off for electrons and 0.53 for holes (root mean square), with the largest misses on wide gaps. Their differences between two substrates under one metal beat predicting none, though for electrons only narrowly without the gaps of over 5 eV, but those between two metals on one substrate didn't: they were 0.44 eV off against 0.38, though 70% of those measured at 0.2 eV or more had the right sign. The works were compared with those of 62 pairs, mostly from liquid drops on ceramics or glass and then raised by 28% (the median by which the solid metals' calculated surface energies exceed their liquids' measured surface tensions), and were 0.76 J/m² too high on average, most of all on nitrides, SiC and diamond, and their differences were worse than predicting none (1.04 against 0.54 J/m²). The dipole is unchecked. Where two metals' barriers were calculated to differ by 0.65 eV or more, the measured difference was typically a third of that, so a ranking of metals is the calculation's, and may not hold in real contacts. The 25 electron barriers that were calculated at 0.6 eV or less, with 1.5 eV or more for holes, were 0.5 eV too low on average. About a fifth of the library was added after this comparison: most of its magnets, ordered alloys and semimetals, every crystal of over 24 atoms, and those with Pr, Nd or a noble gas. Eleven electron barriers with those metals, seven of them Cr's, were then 0.77 eV off, or 0.43 without Cr on BN, which was 2.2 eV too low. Three more were stopped unfinished.", "properties": {"electron barrier": {"bar": "missed, with an error in a change of substrate of 0.63 eV, against a bar of 0.40 and 1.31 for predicting no change", "least_change_taken_as_resolved": "0.65 eV"}, "hole barrier": {"bar": "missed, with an error in a change of substrate of 0.80 eV, against a bar of 0.40 and 1.71 for predicting no change", "least_change_taken_as_resolved": "0.8 eV"}}, "failed": {"a barrier's change between two metals on one substrate": "an error of 0.44 eV, against a bar of 0.40 and 0.38 for predicting no change", "work of separation": "an error in a change of 1.04 J/m², against a bar of 0.45 and 0.54 for predicting no change"}}, "known_limit": "Against measurements of liquid metals on crystals with a gap, this method's works of separation did worse than predicting no change. They are those of ideal, clean faces, and can be many times the measured ones, above all on diamond, SiC and nitrides.", "warnings": ["Nothing tests how far the two crystals would react in time, or whether this interface could be grown. Other faces, endings or oxygen contents can give very different values."], "substrate": {"formula": "CsAu", "space_group": "Pm-3m", "lattice_lengths_A": [4.21, 4.21, 4.21], "face": "(110)", "cells_in_the_ending": 1, "outer_planes_before_relaxing": "CsAu, CsAu at 3.0 Å", "on_the_relaxed_bare_face": "each element's outermost atom lies at a depth of 0.0 Å for Cs and 0.2 Å for Au", "hse06_gap_eV": 1.07, "r2scan_rvv10_gap_without_spin_orbit_coupling_eV": 1.21, "spin_orbit_coupling_included": true, "bare_ionisation_energy_eV": 3.42, "bare_electron_affinity_eV": 2.35}, "film": {"formula": "CoSi", "space_group": "P2_13", "lattice_lengths_A": [4.376, 4.376, 4.376], "face": "(110)", "cells_in_the_ending": 1, "outer_planes_before_relaxing": "Si, CoSi at 0.6 Å, Co₂ at 1.4 Å, CoSi at 2.1 Å", "on_the_relaxed_bare_face": "each element's outermost atom lies at a depth of 0.0 Å for Si and 0.6 Å for Co", "note": "The lattice lengths are the unstrained crystal's, and the bare levels the strained film's.", "bare_work_function_eV": 4.98}, "fit": "1 cell of CoSi(110) on 1 of CsAu(110), with [001] along [001], in 25.1 Å² and 48 atoms; the film is strained by −3.8% and −3.8% in the plane and +3.3% along its normal", "values": {"electron_barrier_eV": 0.55, "hole_barrier_eV": 0.52, "work_of_separation_J_per_m2": 1.03, "shortest_distance_across_A": 2.46, "interface_dipole_eV": 2.07}, "standard_errors": {}, "definitions": {"electron_barrier_eV": "The substrate's conduction edge less the Fermi level.", "hole_barrier_eV": "The Fermi level less the substrate's valence edge.", "work_of_separation_J_per_m2": "The energy to part the interface into two relaxed slabs, with the film still strained.", "shortest_distance_across_A": "The shortest distance between an atom of the substrate and one of the film.", "interface_dipole_eV": "How far joining raises the film's levels against the substrate's, from where a common vacuum level puts them."}, "search": ["the learned potential PET-MAD, with D3's dispersion, relaxed 32 placings, and has a work of separation of 1.23 J/m² for this one", "CsAu ends, before relaxing and in one cell of its face, in CsAu, CsAu at 3.0 Å", "CoSi ends, before relaxing and in one cell of its face, in Si, CoSi at 0.6 Å, Co₂ at 1.4 Å, CoSi at 2.1 Å", "CoSi is chiral, and the search may have laid it in either hand"], "other_endings": [], "bonding": "shortest distance across 2.46 Å (Si–Au, the film's atom first); contacts within 1.17 times their covalent radii and 0.7 Å of both atoms' shortest: Si–Au 8.0 per nm² at 2.46–2.58 Å, Co–Cs 12.0 per nm² at 3.86–4.16 Å", "structure": {"cell_A": [[4.21, 0.0, 0.0], [0.0, 5.953, 0.0], [0.0, 0.0, 50.4]], "symbols": "Cs Au Cs Au Cs Au Cs Au Cs Au Cs Au Cs Au Cs Au Si Co Si Co Co Co Si Si Si Co Si Co Co Co Si Si Si Co Si Co Co Co Si Si Si Co Si Co Co Co Si Si", "substrate_atoms": 16, "positions_from_the_learned_potential_A": [[0.0, 2.98, 7.6], [2.1, 0.0, 7.78], [4.21, 0.0, 10.66], [2.1, 2.98, 10.56], [0.0, 2.98, 13.58], [2.1, 0.0, 13.58], [0.0, 0.0, 16.55], [2.1, 2.98, 16.55], [0.0, 2.98, 19.53], [2.1, 0.0, 19.53], [0.0, 0.0, 22.51], [2.1, 2.98, 22.51], [4.21, 3.01, 25.55], [2.11, 0.04, 25.39], [0.04, 0.05, 28.28], [2.04, 2.89, 28.73], [0.43, 5.87, 42.8], [2.55, 0.47, 42.2], [3.78, 2.3, 42.29], [1.64, 2.75, 41.55], [3.77, 4.33, 41.35], [0.42, 0.7, 40.62], [1.7, 4.83, 40.79], [2.5, 1.32, 40.07], [0.39, 2.84, 39.71], [2.52, 3.44, 39.07], [3.8, 5.23, 39.13], [1.65, 5.78, 38.43], [3.76, 1.34, 38.17], [0.42, 3.69, 37.53], [1.7, 1.88, 37.5], [2.5, 4.31, 36.92], [0.39, 5.79, 36.54], [2.53, 0.46, 35.92], [3.81, 2.26, 35.95], [1.65, 2.81, 35.28], [3.75, 4.32, 35.02], [0.42, 0.71, 34.38], [1.7, 4.87, 34.33], [2.49, 1.31, 33.74], [0.39, 2.83, 33.38], [2.52, 3.45, 32.82], [3.81, 5.28, 32.69], [1.66, 5.79, 32.08], [3.75, 1.4, 31.9], [0.44, 3.68, 31.3], [1.69, 1.83, 31.09], [2.55, 4.26, 30.69]], "relaxed_positions_A": [[0.0, 2.98, 7.6], [2.1, 0.0, 7.78], [4.21, 0.0, 10.66], [2.1, 2.98, 10.56], [0.0, 2.98, 13.58], [2.1, 0.0, 13.58], [0.0, 0.0, 16.55], [2.1, 2.98, 16.55], [0.0, 2.98, 19.53], [2.1, 0.0, 19.53], [0.0, 0.0, 22.51], [2.1, 2.98, 22.51], [4.22, 2.99, 25.46], [2.13, 0.01, 25.37], [0.09, 0.03, 28.24], [2.09, 2.84, 28.74], [0.42, 5.88, 42.87], [2.53, 0.48, 42.27], [3.77, 2.31, 42.36], [1.62, 2.76, 41.62], [3.75, 4.33, 41.42], [0.41, 0.7, 40.69], [1.69, 4.83, 40.86], [2.48, 1.33, 40.14], [0.37, 2.84, 39.78], [2.51, 3.45, 39.14], [3.78, 5.23, 39.2], [1.63, 5.79, 38.5], [3.74, 1.35, 38.24], [0.4, 3.69, 37.6], [1.68, 1.89, 37.57], [2.48, 4.31, 36.99], [0.38, 5.8, 36.61], [2.51, 0.47, 35.95], [3.79, 2.28, 36.0], [1.64, 2.82, 35.34], [3.73, 4.33, 35.06], [0.4, 0.72, 34.41], [1.67, 4.87, 34.37], [2.48, 1.33, 33.78], [0.37, 2.83, 33.42], [2.5, 3.47, 32.82], [3.8, 5.29, 32.74], [1.64, 5.79, 32.09], [3.72, 1.41, 31.91], [0.44, 3.69, 31.33], [1.67, 1.83, 31.08], [2.55, 4.27, 30.69]], "largest_force_eV_per_A": 0.015}, "run_times": ["structure search with the learned potential PET-MAD and D3 (48 atoms): 104 s on 16 vCPUs (AMD EPYC).", "r²SCAN+rVV10 potentials and edges of a bulk crystal in our DFT code (2 atoms): 4 s on 16 vCPUs (AMD EPYC).", "HSE06 band edges of a bulk crystal in our DFT code (2 atoms): 5 s on 16 vCPUs (AMD EPYC).", "r²SCAN+rVV10 relaxation of a slab in our DFT code, 3 runs (16 to 48 atoms): 36 to 155 s each on 16 vCPUs (AMD EPYC, Intel Xeon).", "r²SCAN+rVV10 single point of a slab in our DFT code, 3 runs (16 to 48 atoms): 17 to 131 s each on 16 vCPUs (AMD EPYC)."]}